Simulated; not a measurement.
{"formula": "W2RuB2", "space_group": "Pnnm", "property": "Bader charges", "method": {"name": "r²SCAN, with Bader's analysis of the density", "program": "our DFT code", "known_error": "In our tests on over 100 crystals, our DFT code's and VASP's mean charges of an element differed by 0.01 e in the median, and by about 0.3 e at most, in perchlorates, where our DFT code's match a calculation with all the electrons."}, "notes": ["Sites are numbered by element in the order of the structure's list, and are given only where an element's atoms differ by 0.05 e or more.", "A Bader charge is not an oxidation state: in a salt it's usually smaller, and in an alloy it also counts how the atoms share the space.", "Our own script averages the atoms' charges, and gives any maximum of the density on a bond between two like atoms of a non-metal or metalloid to those atoms.", "Electrons between the atoms, as in an electride, count as an atom's unless the density has a maximum there.", "The values leave out spin–orbit coupling."], "structure": {"cell": {"a": 7.468, "b": 9.6, "c": 3.088}, "sites": [["W", "4g", 0.0754, 0.1392, 0], ["W", "4g", 0.3089, 0.8689, 0], ["Ru", "4g", 0.1197, 0.6066, 0], ["B", "4g", 0.3774, 0.2669, 0], ["B", "4g", 0.3844, 0.4603, 0]], "relaxed_in": "r²SCAN", "starting_structure": "a guess, made by putting other elements into another crystal's structure, and relaxing or resizing it with learned potentials"}, "values": {"mean_charges_e": {"W": 0.91, "Ru": -0.39, "B": -0.71}, "charges_of_unlike_sites_e": {"W1": 0.95, "W2": 0.87, "B1": -0.65, "B2": -0.77}, "mean_basin_volumes_Å3": {"W": 12.7, "Ru": 14.6, "B": 7.7}}, "ground_state": {"method": "r²SCAN", "program": "our DFT code", "energy_above_hull_meV_per_atom": 0, "magnetic_order": "none"}, "run_times": {"this_property": ["Our DFT code, r²SCAN single point with Bader charges (20 atoms, 400 k-points): 26 s on 16 vCPUs (AMD EPYC)."]}}